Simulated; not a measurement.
{"property": "segregation of a dopant, solute or vacancy to a planar fault", "host": "RuAl", "host_structure": "B2", "fault": "top of the slip by [0 0 1] on (1 1 0)", "guest": "Sc on a site of Al", "series": ["Guests on sites of Al at the top of the slip by [0 0 1] on (1 1 0) in B2 RuAl"], "definition": "A segregation energy is that of the cell with the guest at a site, less that with it at the reference, 9.5 Å from the fault's middle. A negative one means that the fault binds the guest. The crystal has slipped by 0.50 of the vector, where its energy is highest, so a negative one lowers the barrier to slip.", "method": "r²SCAN, with plane waves and PAW, in a fixed periodic cell of 120 sites, in which the faults lie 21 Å apart and the guest 8.4 Å from its images. The learned potential PET-MAD, which knows no charge, relaxed 15 starts, with the guest or its neighbours pushed off each site. r²SCAN relaxed every atom, from each ideal site, keeping each start's symmetry, with each atomic plane's centre held sideways. The plane waves faded out smoothly about a cutoff of 450 eV, with Gaussian smearing of 0.2 eV, and energies are taken to zero width. It was relaxed on 3×3×1 k-points, and its energy is on 9×8×3. The DFT code's search for lower electronic states ran on each final structure, on the coarser mesh, and included magnetic ones. PBEsol and RPBE repeated the main sites as single points on r²SCAN's structures, at 360 and 360 eV. The structures were scaled by 0.998 for PBEsol and 1.013 for RPBE, which brings the pure host to that functional's own volume. There is no spin–orbit coupling, and no vibration or temperature. Neighbours are listed out to 3.15 Å, or to 1.22 times the nearest one's distance if that is more.", "known_errors": "These segregation energies haven't been checked against measurements. Wider or longer cells, or denser k-meshes, moved the energies of ten substitutional solutes in nonmagnetic elemental metals by 0.005 eV (5%) on average, and at most by 0.02. Larger cells weren't tried in compounds. A search with three times the starts and no symmetry changed one of 13 cases drawn at random, none of them an interstitial, by over 0.01 eV. That was Ni in TiN, by 0.06, which can leave its site in several directions. A metal's expansion is an estimate, corrected by the finer mesh's stress and a guessed stiffness, and can differ by 0.05 Å from its relaxed structure's.", "doubts": ["Some of these results are doubtful; see the notes after them."], "segregation_energy_on_the_site_nearest_the_fault's_middle_eV": {"r2SCAN": 0.091, "PBEsol": 0.03, "RPBE": 0.031}, "agreement": "The methods agree on the sign. They span 0.061, or 120% of their mean size.", "lowest_site_near_the_fault": {"height_ang": -3.13, "segregation_energy_eV": {"r2SCAN": -0.113, "PBEsol": -0.1, "RPBE": -0.099}}, "sites": [{"height_ang": -1.22, "segregation_energy_eV": {"r2SCAN": 0.091, "PBEsol": 0.03, "RPBE": 0.031}, "r2SCAN": {"without_the_guest": {"neighbours_ang": "1 Ru at 2.441, 2 Ru at 2.470, 4 Ru at 2.602, 2 Al at 2.848, 2 Al at 2.983", "bader_charge_e": 1.98, "moment_muB": -0.01}, "neighbours_ang": "1 Ru at 2.499, 1 Ru at 2.656, 1 Ru at 2.664, 2 Ru at 2.706, 2 Ru at 2.711, 2 Al at 2.994, 1 Al at 3.007, 1 Al at 3.012", "move_off_the_site_ang": 0.24, "bader_charge_e": 1.5, "moment_muB": -0.02, "segregation_on_the_coarser_mesh_eV": 0.075}}, {"height_ang": -3.13, "segregation_energy_eV": {"r2SCAN": -0.113, "PBEsol": -0.1, "RPBE": -0.099}, "r2SCAN": {"without_the_guest": {"neighbours_ang": "4 Ru at 2.584, 2 Ru at 2.595, 2 Ru at 2.675, 2 Al at 2.848, 2 Al at 2.983, 2 Al at 3.021", "bader_charge_e": 2.11, "moment_muB": -0.0}, "neighbours_ang": "6 Ru at 2.645, 2 Ru at 2.769, 2 Al at 2.894, 2 Al at 2.981, 2 Al at 2.993", "move_off_the_site_ang": 0.04, "bader_charge_e": 1.52, "moment_muB": -0.01, "segregation_on_the_coarser_mesh_eV": -0.143}}, {"height_ang": -5.3, "segregation_energy_eV": {"r2SCAN": -0.028}, "r2SCAN": {"without_the_guest": {"neighbours_ang": "4 Ru at 2.580, 4 Ru at 2.584, 2 Al at 2.957, 2 Al at 2.983, 2 Al at 3.021", "bader_charge_e": 2.12, "moment_muB": 0.0}, "neighbours_ang": "6 Ru at 2.653, 2 Ru at 2.657, 2 Al at 2.958, 2 Al at 2.976, 2 Al at 3.018", "move_off_the_site_ang": 0.01, "bader_charge_e": 1.51, "moment_muB": 0.0, "segregation_on_the_coarser_mesh_eV": -0.063}}, {"height_ang": -7.37, "segregation_energy_eV": {"r2SCAN": -0.025}, "r2SCAN": {"without_the_guest": {"neighbours_ang": "6 Ru at 2.585, 2 Ru at 2.592, 2 Al at 2.957, 2 Al at 2.983, 2 Al at 3.002", "bader_charge_e": 2.11, "moment_muB": 0.0}, "neighbours_ang": "4 Ru at 2.654, 2 Ru at 2.662, 2 Ru at 2.668, 2 Al at 2.963, 2 Al at 2.976, 2 Al at 2.994", "move_off_the_site_ang": 0.01, "bader_charge_e": 1.51, "moment_muB": 0.0, "segregation_on_the_coarser_mesh_eV": -0.029}}, {"height_ang": -9.51, "role": "the reference", "stands_at_eV": 0.0, "r2SCAN": {"without_the_guest": {"neighbours_ang": "8 Ru at 2.582, 2 Al at 2.969, 2 Al at 2.983, 2 Al at 3.002", "bader_charge_e": 2.12, "moment_muB": -0.0}, "neighbours_ang": "6 Ru at 2.653, 2 Ru at 2.665, 2 Al at 2.971, 2 Al at 2.976, 2 Al at 2.995", "move_off_the_site_ang": 0.01, "bader_charge_e": 1.5, "moment_muB": 0.0}}], "clean_fault_r2SCAN": {"energy_mJ_per_m2": 1130, "expansion_along_the_normal_ang": 0.31, "volume_for_each_site_ang3": 13.47}, "perfect_crystal_r2SCAN": {"space_group": "Pm-3m (221)", "unstrained_cell_to_which_the_indices_refer": {"a_ang": 2.983, "b_ang": 2.983, "c_ang": 2.983, "alpha": 90.0, "beta": 90.0, "gamma": 90.0}, "bulk_modulus_at_fixed_shape_and_sites_GPa": 220}, "structures_r2SCAN": {"about": "The atoms are those nearest the guest, in Å from it, with z along the fault's normal.", "cell_ang": [[0.0, 8.438, 0.0], [-8.95, 0.0, 0.0], [-1.492, 0.0, 21.407]], "at_a_height_of_-1.22_ang": ["Sc 0.000 0.000 0.000", "Ru -0.007 0.000 2.499", "Ru 1.490 0.000 -2.199", "Ru -1.497 0.000 -2.204", "Ru 1.579 2.197 0.051", "Ru 1.579 -2.197 0.051", "Ru -1.589 2.196 0.049", "Ru -1.589 -2.196 0.049", "Al -0.004 2.111 -2.123", "Al -0.004 -2.111 -2.123", "Al 2.997 0.000 -0.247", "Al -3.002 0.000 -0.248", "Al 1.493 2.114 2.507", "Al 1.493 -2.114 2.507", "Al -1.500 2.116 2.506", "Al -1.500 -2.116 2.506", "Ru 2.957 0.000 2.188", "Ru -2.963 0.000 2.188", "Al -0.006 4.219 -0.261", "Al 2.987 2.109 -2.182", "Al 2.987 -2.109 -2.182", "Al -2.994 2.108 -2.184", "Al -2.994 -2.108 -2.184", "Al -0.002 0.000 -4.311", "Al 1.531 0.000 4.496", "Ru -0.001 4.219 2.187", "Al -1.537 0.000 4.498"], "at_the_reference": ["Sc 0.000 0.000 0.000", "Ru -1.541 0.000 2.159", "Ru 1.540 0.000 2.158", "Ru -1.537 2.162 0.013", "Ru -1.537 -2.162 0.013", "Ru 1.537 2.163 0.013", "Ru 1.537 -2.163 0.013", "Ru -1.535 0.000 -2.177", "Ru 1.534 0.000 -2.179", "Al 0.001 2.109 -2.093", "Al 0.001 -2.109 -2.093", "Al 2.976 0.000 -0.014", "Al -2.977 0.000 -0.014", "Al -0.001 2.103 2.132", "Al -0.001 -2.103 2.132", "Al 0.000 0.000 4.218", "Al -0.001 4.219 -0.013", "Al 2.995 2.119 -2.107", "Al 2.995 -2.119 -2.107", "Al -2.996 2.118 -2.108", "Al -2.996 -2.118 -2.108", "Al 2.995 2.122 2.149", "Al 2.995 -2.122 2.149", "Al -2.996 2.121 2.149", "Al -2.996 -2.121 2.149", "Al -0.001 0.000 -4.255"]}, "notes_on_the_results": {"doubts": ["r²SCAN gave the host's atoms moments of up to 0.39 μB, though it isn't a magnet, and magnetised the fault even without a guest. It tends to overstate metals' magnetism.", "This is the straight path's top. Without a guest, a path that relaxes sideways is 9% lower in r²SCAN."]}, "run_times": ["r²SCAN relaxation of the perfect crystal, in the DFT code (2 atoms): 15 s on 8 vCPUs (AMD EPYC).", "r²SCAN single points of the perfect crystal, in the DFT code (20 atoms): 61 s on 8 vCPUs (AMD EPYC).", "r²SCAN relaxations and single points along a slip, in the DFT code (20 atoms): 681 s on 16 vCPUs (AMD EPYC).", "a search of a guest's sites and forms on the learned potential PET-MAD (120 atoms): 30 s on 16 vCPUs (AMD EPYC).", "r²SCAN runs of the wide cell without a guest, in the DFT code, 2 runs (120 atoms): 222 to 501 s each on 16 vCPUs (AMD EPYC 9755, Intel Xeon).", "r²SCAN relaxation and single point of a guest at one site, in the DFT code, 5 runs (120 atoms): 3,591 to 5,028 s each on 32 vCPUs (AMD EPYC 9755).", "PBEsol search for the perfect crystal's volume, in the DFT code (2 atoms): 6 s on 8 vCPUs (AMD EPYC).", "PBEsol single points on r²SCAN's structures, in the DFT code, 3 runs (120 atoms): 27 to 28 s each on one H100.", "RPBE search for the perfect crystal's volume, in the DFT code (2 atoms): 9 s on 8 vCPUs (AMD EPYC).", "RPBE single points on r²SCAN's structures, in the DFT code, 3 runs (120 atoms): 29 to 31 s each on one H100."]}